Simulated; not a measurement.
{"formula": "La2AgPdO6", "space_group": "P-1", "property": "effective masses", "method": {"name": "r²SCAN without spin–orbit coupling or phonons, as the bare bands' conductivity masses, averaged over each edge's carriers at 300 K", "program": "The DFT code and BoltzTraP2 26.3.1", "known_error": "We have no test on magnets or on bands as narrow as its electrons', whose masses depend strongly on the functional, and whose real carriers often hop as small polarons."}, "notes": ["A carrier's mass is the harmonic mean over directions.", "The distance to the next band is the least at one k-point, among the states within 0.1 eV of the edge.", "A density-of-states mass is that of one band with both spins which would hold as many carriers.", "The moments are held in their order, which a real crystal may have lost at 300 K. Another order, even of nearly the same energy, can halve or double a heavy mass.", "Coordinates of k are in the reciprocal axes of the conventional cell.", "The remaining notes are on the crystal's structure and ground state.", "r²SCAN can choose the wrong magnetic order, or give one to a crystal that really has none."], "caution": "Some of these results are doubtful; see the notes after them.", "structure": {"cell": {"a": 5.66, "b": 6.126, "c": 7.798, "alpha": 90.19, "beta": 90.59, "gamma": 94.18}, "sites": [["Ag", "1a", 0, 0, 0], ["Ag", "1h", 0.5, 0.5, 0.5], ["La", "2i", 0.0101, 0.4295, 0.2493], ["La", "2i", 0.4717, 0.9262, 0.2505], ["Pd", "1b", 0, 0, 0.5], ["Pd", "1e", 0.5, 0.5, 0], ["O", "2i", 0.1129, 0.9587, 0.7419], ["O", "2i", 0.1565, 0.7225, 0.4406], ["O", "2i", 0.2132, 0.6675, 0.0465], ["O", "2i", 0.3088, 0.1766, 0.4515], ["O", "2i", 0.3262, 0.2074, 0.0583], ["O", "2i", 0.3884, 0.451, 0.757]], "relaxed_in": "r²SCAN", "starting_structure": "a guess, made by putting other elements into another crystal's structure, and relaxing or resizing it with learned potentials"}, "values": {"electron_mass_mₑ": 3.7, "electron_masses_by_direction_mₑ": {"at 21° from [110]": 2.5, "at 20° from c": 3.1, "at 7° from [1−10]": 12}, "electron_density_of_states_mass_mₑ": 4.1, "effective_density_of_conduction_states_at_300_K_per_cm3": 2e+20, "conduction_bottom_at": "near k = (−0.25, 0.3, 0.04)", "distance_to_the_next_conduction_band_of_its_spin_eV": 0.07, "distance_to_the_conduction_bottom_of_the_other_spin_eV": 1.2, "hole_mass_mₑ": 1.4, "hole_masses_by_direction_mₑ": {"at 12° from [111]": 0.79, "at 14° from [11−1]": 1.2, "at 5° from [1−10]": 19}, "hole_density_of_states_mass_mₑ": 1.4, "effective_density_of_valence_states_at_300_K_per_cm3": 4.1e+19, "valence_top_at": "zone-boundary point k = (0.5, 0, −0.5)", "distance_to_the_next_valence_band_of_its_spin_eV": 0.03, "distance_to_the_valence_top_of_the_other_spin_eV": 0.2}, "ground_state": {"method": "r²SCAN", "program": "dft", "energy_above_hull_meV_per_atom": 14, "magnetic_order": "ferromagnetic"}, "notes_on_the_results": {"notes": ["The gap of these bands, 0.20 eV, is well under HSE06's, 1.02, so their edges may be other states than the real ones, or have other shapes.", "The remaining notes are on the crystal's structure and ground state.", "The crystal's relaxation began in space group P2_1/c with 20 atoms in the primitive cell, and didn't keep that symmetry.", "Without a U, the gap in r²SCAN of a compound with moments on an open d shell can be several times too narrow."]}, "run_times": {"this_property": ["r²SCAN single point with band energies, 6 runs (20 atoms, 144 k-points, spin-polarised): from 29 s (bands at 1 k-point) to 70 s (bands at 320 k-points) on 16 vCPUs (AMD EPYC), summing to 5.1 min.", "BoltzTraP2, band interpolation and Boltzmann transport (20 atoms, 9 bands, 629 irreducible k-points): 9 s on 4 vCPUs (Intel Xeon).", "Together these used 83 vCPU-minutes."]}}